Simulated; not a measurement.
{"series": "Core-level shifts of the host's atoms around a guest on a site of Si next to O on a site of C in 4H-SiC", "what_changes": "the guest and the charge, and with them at times the shape or the kind of site", "about": "These values are gathered from the members' own records, and the series may have further members that aren't given here. A pair of members is compared in the methods that have both. The methods disagree on it if two put it in opposite orders, each by more than any stated margin, and it's otherwise too close to tell if one is within that margin. Signs are counted likewise. A percentage is null where the mean size is within the margin. Agreement between methods doesn't show that they're right.", "quantities": [{"quantity": "the C 1s shift of any C that is bonded to H, or else of the defect's own C, or else of the one whose bonds it changes most, or if our count of bonds finds none, of the one within 5.5 Å that has the largest initial-state shift, against its own site in the perfect crystal (or, if it's on none, the mean of the sites), in eV", "methods_and_checks": ["Each is a ΔSCF shift in VASP, with a whole core hole, on r²SCAN's structure in a cell of 160 sites, and is positive for a higher binding energy. A small v is a vacancy. This method missed its lab check: r²SCAN's shifts of hosts' atoms were a mean 56% off those measured for the same bonds at surfaces, at interfaces and in films, mostly too large at charged defects and too small at neutral ones, and its shifts of guests were 89% off. That of Si–H in silicon had the wrong sign, and no metal's line was checked."], "members": [{"member": "Al_Si–O_C(+1)", "note": "The C is on or near a site of its own, 1.9 Å from the nearest part of the defect, and has 3 Si at 1.84 to 1.87 Å and 1 Al at 1.94 Å. The site of Si that holds Al is of kind 1 of 2, which has 4 C at 1.88 to 1.89 Å in the perfect crystal. The site of C that holds O is of kind 1 of 2, which has 4 Si at 1.88 to 1.90 Å in the perfect crystal. Another C's initial-state shift in r²SCAN is the other way, +0.65 eV against this one's -0.22.", "r²SCAN": -0.19, "HSE06": -0.19, "PBEsol": -0.16}, {"member": "As_Si–O_C(+1)", "note": "The C is on or near a site of its own, 2.0 Å from the nearest part of the defect, and has 3 Si at 1.85 to 1.90 Å and 1 As at 1.97 Å. The site of C that holds O is of kind 1 of 2, which has 4 Si at 1.88 to 1.90 Å in the perfect crystal. The site of Si that holds As is of kind 1 of 2, which has 4 C at 1.88 to 1.89 Å in the perfect crystal.", "r²SCAN": 0.59, "HSE06": 0.6, "PBEsol": 0.58}, {"member": "B_Si–O_C(+1)", "note": "The C is on or near a site of its own, 1.6 Å from the nearest part of the defect, and has 1 B at 1.63 Å and 3 Si at 1.91 to 1.92 Å. The site of Si that holds B is of kind 1 of 2, which has 4 C at 1.88 to 1.89 Å in the perfect crystal. The site of C that holds O is of kind 1 of 2, which has 4 Si at 1.88 to 1.90 Å in the perfect crystal.", "r²SCAN": 0.51, "HSE06": 0.52, "PBEsol": 0.49}, {"member": "Ga_Si–O_C(+1)", "note": "The C is on or near a site of its own, 1.9 Å from the nearest part of the defect, and has 3 Si at 1.85 to 1.88 Å and 1 Ga at 1.94 Å. The site of Si that holds Ga is of kind 2 of 2, which has 4 C at 1.89 to 1.90 Å in the perfect crystal. The site of C that holds O is of kind 1 of 2, which has 4 Si at 1.88 to 1.90 Å in the perfect crystal.", "r²SCAN": 0.05, "HSE06": 0.04, "PBEsol": 0.07}, {"member": "Ga_Si–O_C(-1)", "note": "The C is on or near a site of its own, 2.0 Å from the nearest part of the defect, and has 3 Si at 1.84 to 1.85 Å and 1 Ga at 1.98 Å. The site of C that holds O is of kind 2 of 2, which has 4 Si at 1.89 Å in the perfect crystal. The site of Si that holds Ga is of kind 2 of 2, which has 4 C at 1.89 to 1.90 Å in the perfect crystal.", "r²SCAN": -0.92, "HSE06": -0.93, "PBEsol": -0.83}, {"member": "Ge_Si–O_C(+2)", "note": "The C is on or near a site of its own, 1.9 Å from the nearest part of the defect, and has 3 Si at 1.88 to 1.92 Å and 1 Ge at 1.90 Å. The site of C that holds O is of kind 1 of 2, which has 4 Si at 1.88 to 1.90 Å in the perfect crystal. The site of Si that holds Ge is of kind 2 of 2, which has 4 C at 1.89 to 1.90 Å in the perfect crystal.", "r²SCAN": 1.13, "HSE06": 1.14, "PBEsol": 1.09}, {"member": "Mg_Si–O_C(0)", "note": "The C is on or near a site of its own, 2.1 Å from the nearest part of the defect, and has 3 Si at 1.80 to 1.82 Å and 1 Mg at 2.06 Å. The site of Si that holds Mg is of kind 1 of 2, which has 4 C at 1.88 to 1.89 Å in the perfect crystal. The site of C that holds O is of kind 1 of 2, which has 4 Si at 1.88 to 1.90 Å in the perfect crystal.", "r²SCAN": -1.25, "HSE06": -1.27, "PBEsol": -1.17}], "agreement": {"margin": 0.1, "all methods": {"on_each_member's_sign": {"agree": 6, "disagree": 0, "too_close_to_tell": 1}, "on_each_pair's_order": {"agree": 20, "disagree": 0, "too_close_to_tell": 1}}, "HSE06 against r²SCAN": {"on_each_member's_sign": {"agree": 6, "disagree": 0, "too_close_to_tell": 1}, "on_each_pair's_order": {"agree": 20, "disagree": 0, "too_close_to_tell": 1}, "mean_difference": -0.00143, "mean_absolute_difference_as_percent_of_the_mean_size": 1.5, "mean_absolute_difference_in_changes_between_members_as_percent_of_their_mean_size": 1.4}, "PBEsol against r²SCAN": {"on_each_member's_sign": {"agree": 6, "disagree": 0, "too_close_to_tell": 1}, "on_each_pair's_order": {"agree": 20, "disagree": 0, "too_close_to_tell": 1}, "mean_difference": 0.0214, "mean_absolute_difference_as_percent_of_the_mean_size": 6.2, "mean_absolute_difference_in_changes_between_members_as_percent_of_their_mean_size": 5.8}}}, {"quantity": "the Si 2p shift of the defect's own Si, or else of the one whose bonds it changes most, or if our count of bonds finds none, of the one within 5.5 Å that has the largest initial-state shift, against its own site in the perfect crystal (or, if it's on none, the mean of the sites), in eV", "methods_and_checks": ["Each is a ΔSCF shift in VASP, with a whole core hole, on r²SCAN's structure in a cell of 160 sites, and is positive for a higher binding energy. A small v is a vacancy. This method missed its lab check: r²SCAN's shifts of hosts' atoms were a mean 56% off those measured for the same bonds at surfaces, at interfaces and in films, mostly too large at charged defects and too small at neutral ones, and its shifts of guests were 89% off. That of Si–H in silicon had the wrong sign, and no metal's line was checked. In our tests on a few gas molecules, the frozen core of this PAW file for Si made Si 2p shifts about 10% larger than all-electron ΔSCF's in PySCF with bonds to F or Cl, and about 20% with bonds to O."], "members": [{"member": "Al_Si–O_C(-1)", "note": "The Si is on or near a site of its own, 1.8 Å from the nearest part of the defect, and has 1 O at 1.75 Å and 3 C at 1.86 to 1.89 Å. The site of Si that holds Al is of kind 1 of 2, which has 4 C at 1.88 to 1.89 Å in the perfect crystal. The site of C that holds O is of kind 1 of 2, which has 4 Si at 1.88 to 1.90 Å in the perfect crystal. Another Si's initial-state shift in r²SCAN is the other way, -1.45 eV against this one's +0.44.", "r²SCAN": 0.42, "HSE06": 0.45, "PBEsol": 0.36}, {"member": "Be_Si–O_C(0)", "note": "The Si is on or near a site of its own, 1.9 Å from the nearest part of the defect, and has 3 C at 1.85 to 1.86 Å and 1 O at 1.86 Å. The site of C that holds O is of kind 1 of 2, which has 4 Si at 1.88 to 1.90 Å in the perfect crystal. The site of Si that holds Be is of kind 1 of 2, which has 4 C at 1.88 to 1.89 Å in the perfect crystal.", "r²SCAN": 1.13, "HSE06": 1.16, "PBEsol": 1.05}, {"member": "Ge_Si–O_C(0)", "note": "The Si is on or near a site of its own, 1.7 Å from the nearest part of the defect, and has 1 O at 1.68 Å and 3 C at 1.84 to 1.91 Å. The site of Si that holds Ge is of kind 2 of 2, which has 4 C at 1.89 to 1.90 Å in the perfect crystal. The site of C that holds O is of kind 2 of 2, which has 4 Si at 1.89 Å in the perfect crystal.", "r²SCAN": 0.66, "HSE06": 0.66, "PBEsol": 0.59}], "agreement": {"margin": 0.1, "all methods": {"on_each_member's_sign": {"agree": 3, "disagree": 0}, "on_each_pair's_order": {"agree": 3, "disagree": 0}}, "HSE06 against r²SCAN": {"on_each_member's_sign": {"agree": 3, "disagree": 0}, "on_each_pair's_order": {"agree": 3, "disagree": 0}, "mean_difference": 0.02, "mean_absolute_difference_as_percent_of_the_mean_size": 2.7, "mean_absolute_difference_in_changes_between_members_as_percent_of_their_mean_size": 4.2}, "PBEsol against r²SCAN": {"on_each_member's_sign": {"agree": 3, "disagree": 0}, "on_each_pair's_order": {"agree": 3, "disagree": 0}, "mean_difference": -0.07, "mean_absolute_difference_as_percent_of_the_mean_size": 9.5, "mean_absolute_difference_in_changes_between_members_as_percent_of_their_mean_size": 2.8}}}]}